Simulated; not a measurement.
{"formula": "SrMnGe", "space_group": "P4/nmm", "property": "Bader charges", "method": {"name": "r²SCAN+rVV10, with Bader's analysis of the density", "program": "our DFT code", "known_error": "In our tests on over 100 crystals, our DFT code's and VASP's mean charges of an element differed by 0.01 e in the median, and by about 0.3 e at most, in perchlorates, where our DFT code's match a calculation with all the electrons."}, "notes": ["A Bader charge is not an oxidation state: in a salt it's usually smaller, and in an alloy it also counts how the atoms share the space.", "Our own script averages the atoms' charges, and gives any maximum of the density on a bond between two like atoms of a non-metal or metalloid to those atoms.", "The remaining notes are on the crystal's structure and ground state.", "A crystal with this formula and space group has been made, but this one began from another, predicted structure, and needn't have the same arrangement of atoms.", "r²SCAN+rVV10 can choose the wrong magnetic order, or give one to a crystal that really has none."], "caution": "The crystal's structure or ground state is in some doubt; see the notes after the results.", "values": {"mean_charges_e": {"Sr": 1.3, "Mn": 0.45, "Ge": -1.75}, "mean_basin_volumes_Å3": {"Sr": 21.1, "Mn": 15.7, "Ge": 34.4}}, "structure": {"origin_choice": 2, "cell": {"a": 4.378, "c": 7.426}, "sites": [["Sr", "2c", 0.25, 0.25, 0.3306], ["Mn", "2a", 0.75, 0.25, 0], ["Ge", "2c", 0.25, 0.25, 0.7976]], "relaxed_in": "r²SCAN+rVV10", "starting_structure": "a guess, made by putting other elements into a structure that a learned potential had relaxed, and scaling its cell"}, "ground_state": {"method": "r²SCAN+rVV10", "program": "our DFT code", "energy_above_hull_meV_per_atom": 0, "magnetic_order": "antiferromagnetic"}, "notes_on_the_results": {"notes": ["The remaining notes are on the crystal's structure and ground state.", "The crystal's relaxation moved far from the starting structure.", "The crystal's strongest bonds, judged by their lengths, formed layers before its relaxation, and now form a three-dimensional network.", "Calculated moments can open a gap as narrow as this crystal's in one that is really a metal, as r²SCAN's do in TaSe₂, though a real gap may also be wider."]}, "run_times": {"this_property": ["Our DFT code, r²SCAN+rVV10 single point with Bader charges (12 atoms, 324 k-points, spin-polarised): 37 s on 16 vCPUs (AMD EPYC)."]}}